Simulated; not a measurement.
{"series": "Reactions of MoO2(acac)2 in the gas: [3+2] addition at Mo–O", "what_changes": "the other molecule", "about": "These values are gathered from the members' own records, and the series may have further members that aren't given here. A pair of members is compared in the methods that have both. The methods disagree on it if two put it in opposite orders, each by more than any stated margin, and it's otherwise too close to tell if one is within that margin. Signs are counted likewise. A percentage is null where the mean size is within the margin. Agreement between methods doesn't show that they're right.", "quantities": [{"quantity": "the reaction's enthalpy at 298 K, in kJ/mol", "methods_and_checks": ["Single points in def2-TZVPD in PySCF, on ωB97X-D3(BJ) structures (or in a few cases ωB97X-V's) that the learned potential OrbMol-v2 proposed, with harmonic thermal terms. Each is one reaction of free molecules in the gas, which was listed by rule, and the pair may react faster in another way. Against measurements on small molecules, ωB97M-V missed three of our five marks. Its reaction enthalpies are off by 7 kJ/mol on average (8%) in 27 cases with no transition metal, which passed, and by 20 (24%) in 14 with one, which missed. Its 16 rates of abstraction are off threefold on average, which passed. Its 12 other rates are off twentyfold, and their changes between like cases by 106%, which missed. The worst are its only two of transition metals: Ti(NMe2)4 with NH3 is ten million times too slow, for no known reason, and Fe(CO)4 with H2, which changes spin, 20,000 times too fast. Its 20 activation energies are off by 7 kJ/mol (42%), which missed. In that order CCSD(T), which lacks that Ti case, is off by 6%, 16%, elevenfold, eightfold and 21%. Four more cases have no calculated rate. Nearly all the rates are of silanes and germanes, and none is of Mo, W, Ru, Rh or Ir, nor of an exchange between centres, a silylation, an addition to an oxo or a transfer of O."], "members": [{"member": "MoO2(acac)2 + CH3OH → Mo(OHCH2O)(acac)2(OH) (acac is acetylacetonate, C5H7O2) (Mo(OHCH2O)(acac)2(OH) as a triplet)", "note": "Its own record has doubts.", "ωB97M-V": -29.0, "PW6B95-D3(BJ)": -0.2, "PBE0-D3(BJ)": -10.8, "r²SCAN-D4": 29.0}, {"member": "MoO2(acac)2 + CH4 → Mo(CH3O)(acac)2(OH) (acac is acetylacetonate, C5H7O2) (Mo(CH3O)(acac)2(OH) as a triplet)", "note": "Its own record has doubts.", "ωB97M-V": 38.9, "PW6B95-D3(BJ)": 63.8, "PBE0-D3(BJ)": 54.2, "r²SCAN-D4": 97.4}, {"member": "MoO2(acac)2 + H2 → Mo(acac)2(OH)2 (acac is acetylacetonate, C5H7O2) (Mo(acac)2(OH)2 as a triplet)", "note": "Its own record has doubts.", "ωB97M-V": -63.5, "PW6B95-D3(BJ)": -37.1, "PBE0-D3(BJ)": -50.7, "r²SCAN-D4": -0.5}, {"member": "MoO2(acac)2 + HCHO → Mo(HCOO)(acac)2(OH) (acac is acetylacetonate, C5H7O2) (Mo(HCOO)(acac)2(OH) as a triplet)", "note": "Its own record has doubts.", "ωB97M-V": -124.2, "PW6B95-D3(BJ)": -102.0, "PBE0-D3(BJ)": -116.7, "r²SCAN-D4": -81.2}, {"member": "MoO2(acac)2 + NH3 → Mo(NH2O)(acac)2(OH) (acac is acetylacetonate, C5H7O2) (Mo(NH2O)(acac)2(OH) as a triplet)", "note": "Its own record has doubts.", "ωB97M-V": 144.9, "PW6B95-D3(BJ)": 166.8, "PBE0-D3(BJ)": 156.0, "r²SCAN-D4": 196.7}, {"member": "MoO2(acac)2 + Si2H6 → Mo(SiH3O)2(acac)2 (acac is acetylacetonate, C5H7O2) (Mo(SiH3O)2(acac)2 as a triplet)", "ωB97M-V": -262.7, "PW6B95-D3(BJ)": -230.7, "PBE0-D3(BJ)": -220.2, "r²SCAN-D4": -192.8}, {"member": "MoO2(acac)2 + SiH4 → Mo(SiH3O)(acac)2(OH) (acac is acetylacetonate, C5H7O2) (Mo(SiH3O)(acac)2(OH) as a triplet)", "note": "Its own record has doubts.", "ωB97M-V": -154.3, "PW6B95-D3(BJ)": -127.4, "PBE0-D3(BJ)": -131.9, "r²SCAN-D4": -93.7}], "agreement": {"margin": 4.0, "all methods": {"on_each_member's_sign": {"agree": 5, "disagree": 1, "too_close_to_tell": 1}, "on_each_pair's_order": {"agree": 21, "disagree": 0}}, "PW6B95-D3(BJ) against ωB97M-V": {"on_each_member's_sign": {"agree": 6, "disagree": 0, "too_close_to_tell": 1}, "on_each_pair's_order": {"agree": 21, "disagree": 0}, "mean_difference": 26.2, "mean_absolute_difference_as_percent_of_the_mean_size": 22.4, "mean_absolute_difference_in_changes_between_members_as_percent_of_their_mean_size": 2.7}, "PBE0-D3(BJ) against ωB97M-V": {"on_each_member's_sign": {"agree": 7, "disagree": 0}, "on_each_pair's_order": {"agree": 21, "disagree": 0}, "mean_difference": 18.5, "mean_absolute_difference_as_percent_of_the_mean_size": 15.9, "mean_absolute_difference_in_changes_between_members_as_percent_of_their_mean_size": 7.8}, "r²SCAN-D4 against ωB97M-V": {"on_each_member's_sign": {"agree": 5, "disagree": 1, "too_close_to_tell": 1}, "on_each_pair's_order": {"agree": 21, "disagree": 0}, "mean_difference": 57.8, "mean_absolute_difference_as_percent_of_the_mean_size": 49.5, "mean_absolute_difference_in_changes_between_members_as_percent_of_their_mean_size": 6.2}}}]}